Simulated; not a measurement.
{"series": "Adsorption of H2O on metals with adsorbed O, beyond DFT", "what_changes": "the metal, with its usual cover of O", "about": "These values are gathered from the members' own records, and the series may have further members that aren't given here. A pair of members is compared in the methods that have both. The methods disagree on it if two put it in opposite orders, each by more than any stated margin, and it's otherwise too close to tell if one is within that margin. Signs are counted likewise. A percentage is null where the mean size is within the margin. Agreement between methods doesn't show that they're right.", "quantities": [{"quantity": "adsorption energy, in eV", "methods_and_checks": ["Plane-wave PAW DFT, with one adsorbate in a periodic slab's cell. A learned potential proposed the poses, r²SCAN+rVV10 relaxed the best, and the other functionals took its lowest structure, which they relaxed again on metals and left as it was elsewhere, so another form may be lower in them. Each value is for the lowest structure found in which the adsorbate stays whole, counted from the clean slab and the free adsorbate, and is negative for binding. A member that reacted in every start, or in effect in its lowest structure, is missing. Reactions weren't searched for and no barrier was calculated, so a member with no remark on a lower product may be only metastable too. Members can also differ in their cell, as each one's coverage shows, and unlike surfaces in their slab's thickness and in how fully they're ended. The methods beyond DFT are single points on r²SCAN+rVV10's structures. The RPA takes the whole slab and PBEsol's orbitals, and rSE adds renormalised single excitations. A CCSD(T)-corrected value is RPA+rSE's on the slab, or failing that r²SCAN+rVV10's, plus CCSD(T)'s difference from it on a capped cluster."], "members": [{"member": "Mo(110), with half a layer of O in threefold hollows (2×1)", "note": "0.9 per nm²; O bonded to the surface's Mo at 2.32 Å; in r²SCAN+rVV10 its class is unchecked against measurements; in RPA its class is unchecked against measurements", "RPA": -0.59, "r²SCAN+rVV10": -0.78, "rev-vdW-DF2": -0.67, "vdW-DF2": -0.55, "RPBE": -0.23}, {"member": "Ru(0001), with a quarter layer of O in hcp hollows (2×2)", "note": "1.0 per nm²; O bonded to the surface's Ru at 2.24 Å; in r²SCAN+rVV10 its class is unchecked against measurements; in RPA its class is unchecked against measurements", "RPA": -0.77, "r²SCAN+rVV10": -1.01, "rev-vdW-DF2": -0.85, "vdW-DF2": -0.66, "RPBE": -0.38}, {"member": "W(110), with half a layer of O in threefold hollows (2×1)", "note": "0.9 per nm²; O bonded to the surface's W at 2.29 Å; in r²SCAN+rVV10 its class is unchecked against measurements; in RPA its class is unchecked against measurements", "RPA": -0.56, "r²SCAN+rVV10": -0.74, "rev-vdW-DF2": -0.63, "vdW-DF2": -0.49, "RPBE": -0.18}], "agreement": {"margin": 0.05, "all methods": {"on_each_member's_sign": {"agree": 3, "disagree": 0}, "on_each_pair's_order": {"agree": 2, "disagree": 0, "too_close_to_tell": 1}}, "r²SCAN+rVV10 against RPA": {"on_each_member's_sign": {"agree": 3, "disagree": 0}, "on_each_pair's_order": {"agree": 2, "disagree": 0, "too_close_to_tell": 1}, "mean_difference": -0.203, "mean_absolute_difference_as_percent_of_the_mean_size": 31.8, "mean_absolute_difference_in_changes_between_members_as_percent_of_their_mean_size": 28.6}, "rev-vdW-DF2 against RPA": {"on_each_member's_sign": {"agree": 3, "disagree": 0}, "on_each_pair's_order": {"agree": 2, "disagree": 0, "too_close_to_tell": 1}, "mean_difference": -0.0767, "mean_absolute_difference_as_percent_of_the_mean_size": 12.0, "mean_absolute_difference_in_changes_between_members_as_percent_of_their_mean_size": 4.8}, "vdW-DF2 against RPA": {"on_each_member's_sign": {"agree": 3, "disagree": 0}, "on_each_pair's_order": {"agree": 2, "disagree": 0, "too_close_to_tell": 1}, "mean_difference": 0.0733, "mean_absolute_difference_as_percent_of_the_mean_size": 11.5, "mean_absolute_difference_in_changes_between_members_as_percent_of_their_mean_size": 33.3}, "RPBE against RPA": {"on_each_member's_sign": {"agree": 3, "disagree": 0}, "on_each_pair's_order": {"agree": 2, "disagree": 0, "too_close_to_tell": 1}, "mean_difference": 0.377, "mean_absolute_difference_as_percent_of_the_mean_size": 58.9, "mean_absolute_difference_in_changes_between_members_as_percent_of_their_mean_size": 14.3}}}]}